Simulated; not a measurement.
{"material": "Fm-3m YSe(100) on Fdd2 PtF₄(100)", "family": "metals on semiconductors and insulators", "design": {"substrate": "PtF4", "film": "YSe", "fit": 1}, "method": "Our DFT code. r²SCAN+rVV10 with PAW at 480 eV and a dipole correction, on two stoichiometric slabs that meet at one interface, in vacuum. A metal's slab is about 12 Å thick, and another's about 18 to 22 Å, or less in the densest crystals. The learned potential PET-MAD, with D3, thins the strained film, relaxes each slab's far face, and searches the placings of a few stored endings. It moves a magnetic metal, and some other magnets, only as a whole, and those thin as a usual metal does. For up to three pairs of endings, DFT then relaxes up to 6 Å on each side of the interface, with the rest of the film rigid, and the same atoms of each slab alone. The values are those of the pair with the highest work of separation less the cost of its two cuts, which is the potential's less what the bare slabs gain in DFT. Band edges are the unstrained bulk crystals' in HSE06, plus spin–orbit shifts from r²SCAN in VASP where an element is as heavy as Cu (in a magnet, only with Se, Br, Te or I). They are lined up by the atoms' potentials in each slab's middle, and followed to the interface along any field there. Where a metal's carriers enter r²SCAN's own bands, they are read just behind the relaxed atoms. The crystals were relaxed once beforehand in VASP's r²SCAN+rVV10, and PET-MAD ranked their faces.", "check_against_measurements": {"summary": "The barriers were compared with published measurements on 249 pairs, whatever face was measured and with a pair's two barriers related by its measured gap, and were 0.45 eV off for electrons and 0.53 for holes (root mean square), with the largest misses on wide gaps. Their differences between two substrates under one metal beat predicting none, though for electrons only narrowly without the gaps of over 5 eV, but those between two metals on one substrate didn't: they were 0.44 eV off against 0.38, though 70% of those measured at 0.2 eV or more had the right sign. The works were compared with those of 62 pairs, mostly from liquid drops on ceramics or glass and then raised by 28% (the median by which the solid metals' calculated surface energies exceed their liquids' measured surface tensions), and were 0.76 J/m² too high on average, most of all on nitrides, SiC and diamond, and their differences were worse than predicting none (1.04 against 0.54 J/m²). The dipole is unchecked. Where two metals' barriers were calculated to differ by 0.65 eV or more, the measured difference was typically a third of that, so a ranking of metals is the calculation's, and may not hold in real contacts. The 25 electron barriers that were calculated at 0.6 eV or less, with 1.5 eV or more for holes, were 0.5 eV too low on average. About a fifth of the library was added after this comparison: most of its magnets, ordered alloys and semimetals, every crystal of over 24 atoms, and those with Pr, Nd or a noble gas. Eleven electron barriers with those metals, seven of them Cr's, were then 0.77 eV off, or 0.43 without Cr on BN, which was 2.2 eV too low. Three more were stopped unfinished.", "properties": {"electron barrier": {"bar": "missed, with an error in a change of substrate of 0.63 eV, against a bar of 0.40 and 1.31 for predicting no change", "least_change_taken_as_resolved": "0.65 eV"}, "hole barrier": {"bar": "missed, with an error in a change of substrate of 0.80 eV, against a bar of 0.40 and 1.71 for predicting no change", "least_change_taken_as_resolved": "0.8 eV"}}, "failed": {"a barrier's change between two metals on one substrate": "an error of 0.44 eV, against a bar of 0.40 and 0.38 for predicting no change", "work of separation": "an error in a change of 1.04 J/m², against a bar of 0.45 and 0.54 for predicting no change"}}, "known_limit": "Against measurements of liquid metals on crystals with a gap, this method's works of separation did worse than predicting no change. They are those of ideal, clean faces, and can be many times the measured ones, above all on diamond, SiC and nitrides.", "no_result": "In the learned potential PET-MAD the two crystals' atoms mix at once, so the search found no abrupt interface.", "run_times": ["HSE06 band edges of a bulk crystal in our DFT code (10 atoms): 19 s on 16 vCPUs (AMD EPYC).", "r²SCAN+rVV10 potentials and edges of a bulk crystal in our DFT code (10 atoms): 12 s on 16 vCPUs (AMD EPYC)."]}